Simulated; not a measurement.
{"formula": "InCr3S5", "space_group": "C2/m", "property": "lattice thermal conductivity", "of": {"temperature_K": 300}, "method": {"name": "harmonic phonons by finite displacements in r²SCAN", "program": "Our DFT code for the forces and phonopy 4.13 for the interpolation, with our own scripts for the force constants and sums", "known_error": "In our tests of r²SCAN, 11 of 136 crystals with a measured structure had an imaginary mode, and in 7 crystals whose lowest mode was at 20i to 73i cm⁻¹, VASP's lay within 9 cm⁻¹ of it."}, "notes": ["Its magnetic state has less symmetry than its space group, as has any distortion that comes with it, which can split modes, and where it makes two kinds of one named point, the softer is listed.", "Wavevectors q are in the reciprocal axes of the conventional cell.", "The remaining notes are on the crystal's structure and ground state.", "r²SCAN can choose the wrong magnetic order, or give one to a crystal that really has none."], "caution": "The crystal's structure or ground state is in some doubt; see the notes after the results.", "values": {"conductivity_W_per_m_K": null}, "structure": {"cell": {"a": 19.38, "b": 3.485, "c": 12.017, "beta": 121.88}, "sites": [["In", "4i", 0.2283, 0, 0.3116], ["Cr", "2a", 0, 0, 0], ["Cr", "2c", 0, 0, 0.5], ["Cr", "4i", 0.3362, 0, 0.1127], ["Cr", "4i", 0.4869, 0, 0.728], ["S", "4i", 0.0768, 0, 0.8939], ["S", "4i", 0.0899, 0, 0.4158], ["S", "4i", 0.2456, 0, 0.8821], ["S", "4i", 0.4195, 0, 0.8466], ["S", "4i", 0.4219, 0, 0.3503]], "relaxed_in": "r²SCAN", "starting_structure": "a guess, made by putting other elements into another crystal's structure, and relaxing or resizing it with learned potentials"}, "ground_state": {"method": "r²SCAN", "program": "our DFT code", "energy_above_hull_meV_per_atom": 2, "magnetic_order": "antiferromagnetic"}, "notes_on_the_results": {"notes": ["No conductivity was calculated, since the Boltzmann equation needs every phonon to be real.", "There are imaginary modes at 6 of the 6 wavevectors that were calculated. The lowest calculated mode is 16i cm⁻¹ at q = (1/2, 1/2, 0). It has 100% of its kinetic energy on In, and moves the atoms mostly along a. In moves furthest. So the crystal would probably distort at 0 K, unless zero-point motion prevents it. Heat can make such a structure stable, which harmonic phonons can't show.", "The remaining notes are on the crystal's structure and ground state.", "In its magnetic order, a distortion shifts atoms by up to 0.04 Å, which is averaged out in the structure that is given.", "Without a U, the gap in r²SCAN of a compound with moments on an open d shell can be several times too narrow."]}, "run_times": {"this_property": ["Our DFT code, r²SCAN single point, 289 runs (spin-polarised): from 22 s (36 atoms, 48 k-points) to 4.2 min (72 atoms, 24 k-points) on 16 vCPUs, summing to 8.0 h.", "Our DFT code, PBEsol+U single point, 2 runs (36 atoms, spin-polarised): 11 s (20 k-points) and 20 s (96 k-points) on 16 vCPUs.", "Our DFT code, PBEsol+U relaxation, 2 runs (36 atoms, spin-polarised): 74 s (40 k-points, 7 steps) and 75 s (90 k-points, 2 steps) on 16 vCPUs (Intel Xeon).", "Our DFT code, PBEsol+U single point with band energies, 3 runs (36 atoms, 90 k-points, spin-polarised): from 56 s (bands at 44 k-points) to 2.1 min (bands at 78 k-points) on 16 vCPUs, summing to 4.2 min.", "Our DFT code, PBEsol+U DFPT permittivity and Born charges with their ground state (36 atoms, 45 k-points, further k-points of its own for the field's response, spin-polarised): 8.2 min on 16 vCPUs (Intel Xeon).", "phonopy, phonon spectrum and thermal properties from given force constants (18 atoms): 6 s on 4 vCPUs (AMD EPYC).", "phonopy, phonon density of states from given force constants (18 atoms): 4 s on 4 vCPUs (AMD EPYC).", "Together these used 133 vCPU-hours."]}}